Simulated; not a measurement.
{"formula": "Hf3Ni8Ga", "space_group": "R3m", "property": "magnetic ground state among collinear orders", "method": {"name": "r²SCAN", "program": "dft", "known_error": "On metals of V to Ni other than oxides and halides in our tests, it told rightly whether a magnet has a net moment or is an antiferromagnet in 82 of 96, made strong magnets' net moments 14% too large on average, and gave moments to 13 of 22 that have no magnetic order. Its competing phases and elements may have used any of our builds. Put on one zero, their energies agreed within 0.13 meV per atom in nine of ten, but about one magnetic run in fifty ended in another state."}, "notes": ["The moments are spins alone, and a site's is that within a sphere whose radius is about 0.4 of its atom's shortest bond.", "A label such as Ni1 counts that element's sites, in the structure's order.", "The values with spin–orbit coupling rest on a further run, with no atom moved and the spins started along c. All the others leave it out.", "The polarisation is averaged over about 0.1 eV."], "caution": "Some of these results are doubtful; see the notes after them.", "values": {"magnetic_order": "ferromagnetic", "kind_of_order_is_decided_in_this_method": false, "net_moment_μB_per_formula_unit": 0.27, "magnetisation_T": 0.02, "site_moments_μB": {"Ni1": 0.05, "Ni2": 0.05, "Ni4": 0.08}, "spin_polarisation_at_fermi_level_percent": 8, "with_spin_orbit": {"net_spin_moment_μB_per_formula_unit": 0.39}, "without_it_on_the_same_k_points": {"net_spin_moment_μB_per_formula_unit": 0.41}, "list_of_orders": [{"order": "parallel spins", "energy_meV_per_magnetic_atom": 0}, {"order": "no moments", "energy_meV_per_magnetic_atom": 0.6}]}, "structure": {"cell": {"a": 4.802, "c": 23.527}, "sites": [["Hf", "3a", 0, 0, 0], ["Hf", "3a", 0, 0, 0.1273], ["Hf", "3a", 0, 0, 0.5137], ["Ni", "3a", 0, 0, 0.3174], ["Ni", "3a", 0, 0, 0.8182], ["Ni", "9b", 0.1656, 0.8344, 0.4021], ["Ni", "9b", 0.1684, 0.8316, 0.9009], ["Ga", "3a", 0, 0, 0.6386]], "relaxed_in": "r²SCAN", "starting_structure": "a guess, made by putting other elements into a known structure and scaling its cell"}, "ground_state": {"method": "r²SCAN", "program": "dft", "energy_above_hull_meV_per_atom": 75}, "notes_on_the_results": {"notes": ["By their coarse meshes of k-points, the list's energies can be several meV off.", "The magnetic order is undecided, since the lowest states are too close to rank with confidence. The values are for one of them. DFT often gives a metal weak moments that the real one lacks, so this one's may not be real.", "This is the lowest state found from 11 collinear starts. The list's distances and energies, per magnetic atom, are from rougher runs with fewer k-points, on the structure relaxed from parallel spins. With the full k-points, and relaxed only where that promised a gain, the best other state lies 0.4 meV per magnetic atom higher. The atoms that count as magnetic here are 5/8 of the Ni.", "Its states at the Fermi level have no value with spin–orbit coupling, since the ground state and the further runs with it and without it don't all have the same net moment, which may or may not be the coupling's doing."]}}